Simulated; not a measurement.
{"series": "The 180° wall on (100), with the tetragonal pattern reversed and the polar layers in register, moving so that the threefold oxygens pass through the cations' plane, into the next tetrahedron along c, with a vacancy of O, with a charge of +2, at (0.25, 0.25, 0.25) of the non-polar parent's cell, in a supercell of 192 sites", "what_changes": "the crystal", "about": "These values are gathered from the members' own records, and the series may have further members that aren't given here. A pair of members is compared in the methods that have both. The methods disagree on it if two put it in opposite orders, each by more than any stated margin, and it's otherwise too close to tell if one is within that margin. Signs are counted likewise. A percentage is null where the mean size is within the margin. Agreement between methods doesn't show that they're right.", "quantities": [{"quantity": "the defect's binding energy to the wall, in eV", "methods_and_checks": ["Plane-wave PAW DFT at 0 K in the DFT code. The structures are r²SCAN+rVV10's, and the other methods are single points on those, scaled to their own lattices. No measured binding energy was found. In cells of 1.5 to 2.25 times the area, those of 54 cases in wurtzites changed on average by 7% of their mean size (one more took another form), three in PbTiO₃ by 27% and nine in HfO₂ by 23%."], "members": [{"member": "HfO₂", "note": "At 1 of its places the flat wall was no minimum, and all or part of it moved with no barrier.", "r²SCAN+rVV10": 0.335, "r²SCAN": 0.418, "PBEsol": 0.34, "LDA": 0.299, "HSE06": 0.504}, {"member": "Hf₀.₅Zr₀.₅O₂ (ordered, in planes that alternate along c)", "note": "From 1 of its places all or part of the flat wall leant or moved, as it relaxed or in the search for lower forms.", "r²SCAN+rVV10": 0.31, "r²SCAN": 0.363, "PBEsol": 0.303, "LDA": 0.234, "HSE06": 0.422}, {"member": "ZrO₂", "note": "At 1 of its places the flat wall was no minimum, and all or part of it moved with no barrier.", "r²SCAN+rVV10": 0.313, "r²SCAN": 0.358, "PBEsol": 0.311, "LDA": 0.264, "HSE06": 0.398}], "agreement": {"margin": 0.02, "all methods": {"on_each_member's_sign": {"agree": 3, "disagree": 0}, "on_each_pair's_order": {"agree": 2, "disagree": 1}}, "r²SCAN against r²SCAN+rVV10": {"on_each_member's_sign": {"agree": 3, "disagree": 0}, "on_each_pair's_order": {"agree": 2, "disagree": 0, "too_close_to_tell": 1}, "mean_difference": 0.0603, "mean_absolute_difference_as_percent_of_the_mean_size": 18.9, "mean_absolute_difference_in_changes_between_members_as_percent_of_their_mean_size": null}, "PBEsol against r²SCAN+rVV10": {"on_each_member's_sign": {"agree": 3, "disagree": 0}, "on_each_pair's_order": {"agree": 2, "disagree": 0, "too_close_to_tell": 1}, "mean_difference": -0.00133, "mean_absolute_difference_as_percent_of_the_mean_size": 1.5, "mean_absolute_difference_in_changes_between_members_as_percent_of_their_mean_size": null}, "LDA against r²SCAN+rVV10": {"on_each_member's_sign": {"agree": 3, "disagree": 0}, "on_each_pair's_order": {"agree": 2, "disagree": 0, "too_close_to_tell": 1}, "mean_difference": -0.0537, "mean_absolute_difference_as_percent_of_the_mean_size": 16.8, "mean_absolute_difference_in_changes_between_members_as_percent_of_their_mean_size": null}, "HSE06 against r²SCAN+rVV10": {"on_each_member's_sign": {"agree": 3, "disagree": 0}, "on_each_pair's_order": {"agree": 2, "disagree": 0, "too_close_to_tell": 1}, "mean_difference": 0.122, "mean_absolute_difference_as_percent_of_the_mean_size": 38.2, "mean_absolute_difference_in_changes_between_members_as_percent_of_their_mean_size": null}}}, {"quantity": "the highest climb to pass the defect, in the harder direction, less the clean wall's barrier, in eV", "methods_and_checks": ["Plane-wave PAW DFT at 0 K in the DFT code. The structures are r²SCAN+rVV10's, and the other methods are single points on those, scaled to their own lattices. These barriers are for a periodic cell, and none has been checked against a measurement. In AlN eight defects' effects on one changed by 100% of their mean size, on average, in a cell of twice the area."], "members": [{"member": "HfO₂", "note": "At 1 of its places the flat wall was no minimum, and all or part of it moved with no barrier.", "r²SCAN+rVV10": 0.338, "r²SCAN": 0.424, "PBEsol": 0.345, "LDA": 0.301, "HSE06": 0.513}, {"member": "Hf₀.₅Zr₀.₅O₂ (ordered, in planes that alternate along c)", "note": "From 1 of its places all or part of the flat wall leant or moved, as it relaxed or in the search for lower forms. Band 1 has a well on its way. Between its images the highest climbs, upwards and downwards, are 0.03 and 0.33 eV in r²SCAN+rVV10, while the other values count only its top and its ends.", "r²SCAN+rVV10": 0.371, "r²SCAN": 0.425, "PBEsol": 0.376, "LDA": 0.34, "HSE06": 0.476}, {"member": "ZrO₂", "note": "At 1 of its places the flat wall was no minimum, and all or part of it moved with no barrier.", "r²SCAN+rVV10": 0.315, "r²SCAN": 0.359, "PBEsol": 0.318, "LDA": 0.277, "HSE06": 0.399}], "agreement": {"margin": 0.02, "all methods": {"on_each_member's_sign": {"agree": 3, "disagree": 0}, "on_each_pair's_order": {"agree": 2, "disagree": 1}}, "r²SCAN against r²SCAN+rVV10": {"on_each_member's_sign": {"agree": 3, "disagree": 0}, "on_each_pair's_order": {"agree": 2, "disagree": 0, "too_close_to_tell": 1}, "mean_difference": 0.0613, "mean_absolute_difference_as_percent_of_the_mean_size": 18.0, "mean_absolute_difference_in_changes_between_members_as_percent_of_their_mean_size": 75.0}, "PBEsol against r²SCAN+rVV10": {"on_each_member's_sign": {"agree": 3, "disagree": 0}, "on_each_pair's_order": {"agree": 3, "disagree": 0}, "mean_difference": 0.005, "mean_absolute_difference_as_percent_of_the_mean_size": 1.5, "mean_absolute_difference_in_changes_between_members_as_percent_of_their_mean_size": 7.1}, "LDA against r²SCAN+rVV10": {"on_each_member's_sign": {"agree": 3, "disagree": 0}, "on_each_pair's_order": {"agree": 3, "disagree": 0}, "mean_difference": -0.0353, "mean_absolute_difference_as_percent_of_the_mean_size": 10.4, "mean_absolute_difference_in_changes_between_members_as_percent_of_their_mean_size": 12.5}, "HSE06 against r²SCAN+rVV10": {"on_each_member's_sign": {"agree": 3, "disagree": 0}, "on_each_pair's_order": {"agree": 2, "disagree": 1}, "mean_difference": 0.121, "mean_absolute_difference_as_percent_of_the_mean_size": 35.5, "mean_absolute_difference_in_changes_between_members_as_percent_of_their_mean_size": 162.5}}}]}